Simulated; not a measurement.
{"material": "Pa-3 RuS₂(100) on R-3m NaLuS₂(10-14)", "family": "junctions of semiconductors and insulators", "design": {"substrate": "NaLuS2", "film": "RuS2", "fit": 1}, "method": "One abrupt interface between two stoichiometric slabs in vacuum, at 0 K, with the film strained to the substrate. Indices are on the axes of each space group's standard setting. Each crystal was relaxed beforehand in r²SCAN+rVV10 in VASP. The learned potential PET-MAD ranked its faces and endings, and with D3 chose the arrangement, and but for magnetic metals and some other magnets set the film's thinning and inner displacements and each slab's far face, which DFT holds as they are. r²SCAN+rVV10 in our DFT code (PAW, 480 eV, dipole correction) relaxed up to 6 Å on each side of the interface, and the same atoms of each slab alone, for up to three pairs of endings. The values are those of the pair with the highest work of separation less the cost of its two cuts, which is the potential's less what the bare slabs gain in DFT. Band edges are those of the unstrained bulk crystals in HSE06, plus any spin–orbit shift from r²SCAN in VASP, lined up by the atoms' potentials in each slab's middle, and followed to the interface along any field there.", "check_against_measurements": {"summary": "The valence offsets were compared with published measurements on 103 pairs, whatever face was measured, and the conduction offsets on 40, many of them derived from measured gaps. They were 0.91 and 0.93 eV off (root mean square). Half of the valence offsets were within 0.38 eV, but 19 missed by over 1 eV, and the worst by 3.9 eV. Sorted afterwards, those with a face that is said to be made neutral by a partly filled plane, or with a warning of a field, did no better than predicting no change, and those with a gap of over 6 eV were about 1.2 eV off. The work and the dipole are unchecked. About a fifth of the library was added after this comparison: most of its magnets, ordered alloys and semimetals, every crystal of over 24 atoms, and those with Pr, Nd or a noble gas.", "properties": {"valence offset": {"bar": "missed, with a mean error in a change of 0.92 eV, against a bar of 0.35 and 1.76 for predicting no change", "least_change_taken_as_resolved": "0.95 eV"}, "conduction offset": {"bar": "missed, with a mean error in a change of 0.70 eV, against a bar of 0.35 and 1.42 for predicting no change", "least_change_taken_as_resolved": "0.95 eV"}}}, "known_limit": "Where our DFT code holds a lanthanide's 4f shell in the core, it uses pslibrary's PAW files with an added f projector. That projector was set by agreement with VASP, so a repeat in VASP isn't wholly independent.", "warnings": ["The 4f electrons of Lu are held in the core, as for a trivalent atom, by pslibrary's PAW files with an added f projector that was set by agreement with VASP.", "Nothing tests how far the two crystals would react in time, or whether this interface could be grown. Other faces, endings or oxygen contents can give very different values."], "substrate": {"formula": "NaLuS2", "space_group": "R-3m", "lattice_lengths_A": [3.865, 3.865, 19.616], "face": "(10-14)", "cells_in_the_ending": 1, "outer_planes_before_relaxing": "NaLuS₂, NaLuS₂ at 2.9 Å", "on_the_relaxed_bare_face": "each element's outermost atom lies at a depth of 0.0 Å for S, 0.1 Å for Na and 0.3 Å for Lu", "hse06_gap_eV": 3.25, "r2scan_rvv10_gap_without_spin_orbit_coupling_eV": 2.73, "spin_orbit_coupling_included": true, "bare_ionisation_energy_eV": 5.74, "bare_electron_affinity_eV": 2.5}, "film": {"formula": "RuS2", "space_group": "Pa-3", "lattice_lengths_A": [5.618, 5.618, 5.618], "face": "(100)", "cells_in_the_ending": 1, "outer_planes_before_relaxing": "S₂, Ru₂ at 0.6 Å, S₂ at 1.3 Å, S₂ at 2.8 Å", "on_the_relaxed_bare_face": "each element's outermost atom lies at a depth of 0.0 Å for S and 0.7 Å for Ru", "note": "The lattice lengths are the unstrained crystal's, and the bare levels the strained film's.", "hse06_gap_eV": 1.75, "r2scan_rvv10_gap_without_spin_orbit_coupling_eV": 0.89, "spin_orbit_coupling_included": true, "bare_ionisation_energy_eV": 6.08, "bare_electron_affinity_eV": 4.33}, "fit": "2 cells of RuS₂(100) on 2 of NaLuS₂(10-14), with [01-1] along [1-210], in 61.2 Å² and 152 atoms; the film is strained by −0.4% and −2.7% in the plane and +0.7% along its normal", "values": {"valence_offset_eV": 0.62, "conduction_offset_eV": -0.88, "work_of_separation_J_per_m2": 1.13, "shortest_distance_across_A": 2.62, "interface_dipole_eV": 0.95, "alignment": "straddling (type I), with the lower conduction edge in RuS₂ and the higher valence edge in RuS₂"}, "standard_errors": {}, "definitions": {"valence_offset_eV": "The film's valence edge less the substrate's.", "conduction_offset_eV": "The film's conduction edge less the substrate's.", "work_of_separation_J_per_m2": "The energy to part the interface into two relaxed slabs, with the film still strained.", "shortest_distance_across_A": "The shortest distance between an atom of the substrate and one of the film.", "interface_dipole_eV": "How far joining raises the film's levels against the substrate's, from where a common vacuum level puts them."}, "search": ["the learned potential PET-MAD, with D3's dispersion, relaxed 32 placings, and has a work of separation of 1.06 J/m² for this one", "NaLuS₂ ends, before relaxing and in one cell of its face, in NaLuS₂, NaLuS₂ at 2.9 Å", "RuS₂ ends, before relaxing and in one cell of its face, in S₂, Ru₂ at 0.6 Å, S₂ at 1.3 Å, S₂ at 2.8 Å"], "other_endings": [], "bonding": "shortest distance across 2.62 Å (S–Lu, the film's atom first); contacts within 1.17 times their covalent radii and 0.7 Å of both atoms' shortest: S–Lu 3.3 per nm² at 2.62–2.64 Å, S–Na 3.3 per nm² at 2.64–2.65 Å, Ru–S 3.3 per nm² at 2.74–2.80 Å", "structure": {"cell_A": [[7.73, 0.0, 0.0], [0.0, 7.917, 0.0], [0.0, 0.0, 53.76]], "symbols": "S Na Lu S S Na Lu S S Na Lu S S Na Lu S S Na Lu S S Na Lu S S Na Lu S S Na Lu S S Na Lu S S Na Lu S S Na Lu S S Na Lu S S Na Lu S S Na Lu S S S Ru Ru S S S S Ru Ru S S S S Ru Ru S S S S Ru Ru S S S S Ru Ru S S S S Ru Ru S S S S Ru Ru S S S S Ru Ru S S S S Ru Ru S S S S Ru Ru S S S S Ru Ru S S S S Ru Ru S S S S Ru Ru S S S S Ru Ru S S S S Ru Ru S S S S Ru Ru S S", "substrate_atoms": 56, "positions_from_the_learned_potential_A": [[1.94, 6.63, 6.8], [3.87, 4.53, 6.92], [3.87, 0.44, 7.13], [1.93, 2.33, 7.03], [3.87, 0.58, 9.7], [1.93, 6.38, 9.68], [1.93, 2.47, 9.7], [3.87, 4.3, 9.8], [1.93, 2.48, 12.4], [3.86, 0.37, 12.48], [3.86, 4.33, 12.48], [1.93, 6.18, 12.57], [3.86, 4.36, 15.16], [1.93, 2.26, 15.25], [1.93, 6.21, 15.25], [3.86, 0.15, 15.34], [1.93, 6.25, 17.92], [3.86, 4.14, 18.01], [3.86, 0.18, 18.01], [1.93, 2.03, 18.1], [3.86, 0.22, 20.7], [1.94, 6.04, 20.79], [1.93, 2.07, 20.79], [3.87, 3.94, 20.85], [1.9, 2.13, 23.48], [7.69, 7.89, 23.44], [0.01, 3.99, 23.46], [1.99, 5.72, 23.91], [5.8, 6.63, 6.8], [0.0, 4.53, 6.92], [0.0, 0.44, 7.13], [5.8, 2.33, 7.03], [0.0, 0.58, 9.7], [5.8, 6.38, 9.68], [5.8, 2.47, 9.7], [0.0, 4.3, 9.8], [5.8, 2.48, 12.4], [7.73, 0.37, 12.48], [7.73, 4.33, 12.48], [5.8, 6.18, 12.57], [7.73, 4.36, 15.16], [5.8, 2.26, 15.25], [5.8, 6.21, 15.25], [7.73, 0.15, 15.34], [5.8, 6.25, 17.92], [7.73, 4.14, 18.01], [7.73, 0.18, 18.01], [5.8, 2.03, 18.1], [0.01, 0.21, 20.7], [5.78, 6.04, 20.8], [5.8, 2.07, 20.78], [7.73, 3.96, 20.82], [5.84, 2.09, 23.43], [3.87, 7.85, 23.42], [3.89, 3.98, 23.49], [5.75, 5.84, 23.86], [5.45, 6.36, 46.96], [2.44, 5.49, 46.95], [7.37, 3.46, 46.23], [3.47, 3.5, 46.23], [5.44, 4.6, 45.72], [0.71, 5.48, 45.72], [6.54, 7.49, 44.17], [3.53, 6.62, 44.17], [5.49, 1.56, 43.52], [5.48, 5.53, 43.52], [4.43, 3.54, 42.88], [7.42, 4.43, 42.87], [5.49, 6.4, 41.34], [2.49, 5.53, 41.33], [7.42, 3.55, 40.69], [3.56, 3.55, 40.69], [5.49, 4.64, 40.05], [0.75, 5.52, 40.05], [6.55, 7.5, 38.5], [3.55, 6.62, 38.51], [5.48, 1.56, 37.86], [5.48, 5.52, 37.86], [4.42, 3.55, 37.23], [7.42, 4.42, 37.22], [5.49, 6.4, 35.68], [2.49, 5.53, 35.67], [7.42, 3.55, 35.04], [3.56, 3.55, 35.04], [5.49, 4.64, 34.39], [0.75, 5.52, 34.4], [6.55, 7.5, 32.85], [3.55, 6.62, 32.85], [5.48, 1.56, 32.21], [5.48, 5.52, 32.21], [4.42, 3.55, 31.57], [7.42, 4.42, 31.56], [5.48, 6.4, 30.02], [2.49, 5.52, 30.02], [7.41, 3.55, 29.39], [3.55, 3.54, 29.38], [5.47, 4.66, 28.72], [0.76, 5.52, 28.72], [6.51, 7.47, 27.18], [3.53, 6.59, 27.14], [5.43, 1.53, 26.68], [5.47, 5.45, 26.57], [4.42, 3.49, 26.05], [7.4, 4.37, 26.05], [1.59, 2.4, 46.96], [6.31, 1.53, 46.95], [3.51, 7.42, 46.23], [7.34, 7.46, 46.23], [1.57, 0.64, 45.72], [4.57, 1.52, 45.72], [2.67, 3.53, 44.17], [7.4, 2.66, 44.17], [1.63, 5.52, 43.52], [1.61, 1.58, 43.52], [0.56, 7.5, 42.88], [3.55, 0.47, 42.87], [1.62, 2.45, 41.34], [6.36, 1.57, 41.33], [3.55, 7.5, 40.69], [7.42, 7.5, 40.69], [1.62, 0.69, 40.05], [4.61, 1.56, 40.05], [2.68, 3.54, 38.5], [7.42, 2.67, 38.51], [1.62, 5.52, 37.86], [1.62, 1.56, 37.86], [0.56, 7.5, 37.23], [3.55, 0.47, 37.22], [1.62, 2.45, 35.68], [6.36, 1.57, 35.67], [3.55, 7.5, 35.04], [7.42, 7.5, 35.04], [1.62, 0.69, 34.39], [4.61, 1.56, 34.4], [2.68, 3.54, 32.85], [7.42, 2.67, 32.85], [1.62, 5.52, 32.21], [1.62, 1.56, 32.21], [0.56, 7.5, 31.57], [3.55, 0.47, 31.56], [1.62, 2.45, 30.04], [6.36, 1.56, 30.04], [3.55, 7.51, 29.38], [7.42, 7.5, 29.39], [1.61, 0.68, 28.74], [4.61, 1.55, 28.75], [2.63, 3.53, 27.19], [7.4, 2.6, 27.24], [1.56, 5.51, 26.57], [1.6, 1.5, 26.67], [0.54, 7.51, 26.01], [3.54, 0.47, 26.0]], "relaxed_positions_A": [[1.94, 6.63, 6.8], [3.87, 4.53, 6.92], [3.87, 0.44, 7.13], [1.93, 2.33, 7.03], [3.87, 0.58, 9.7], [1.93, 6.38, 9.68], [1.93, 2.47, 9.7], [3.87, 4.3, 9.8], [1.93, 2.48, 12.4], [3.86, 0.37, 12.48], [3.86, 4.33, 12.48], [1.93, 6.18, 12.57], [3.86, 4.36, 15.16], [1.93, 2.26, 15.25], [1.93, 6.21, 15.25], [3.86, 0.15, 15.34], [1.93, 6.25, 17.92], [3.86, 4.14, 18.01], [3.86, 0.18, 18.01], [1.93, 2.03, 18.1], [3.85, 0.22, 20.68], [1.93, 6.02, 20.81], [1.92, 2.06, 20.8], [3.86, 3.9, 20.85], [1.89, 2.12, 23.52], [7.67, 7.88, 23.42], [0.01, 3.99, 23.46], [1.98, 5.71, 23.86], [5.8, 6.63, 6.8], [0.0, 4.53, 6.92], [0.0, 0.44, 7.13], [5.8, 2.33, 7.03], [0.0, 0.58, 9.7], [5.8, 6.38, 9.68], [5.8, 2.47, 9.7], [0.0, 4.3, 9.8], [5.8, 2.48, 12.4], [7.73, 0.37, 12.48], [7.73, 4.33, 12.48], [5.8, 6.18, 12.57], [7.73, 4.36, 15.16], [5.8, 2.26, 15.25], [5.8, 6.21, 15.25], [7.73, 0.15, 15.34], [5.8, 6.25, 17.92], [7.73, 4.14, 18.01], [7.73, 0.18, 18.01], [5.8, 2.03, 18.1], [-0.0, 0.21, 20.68], [5.78, 6.03, 20.81], [5.79, 2.06, 20.8], [7.72, 3.93, 20.83], [5.84, 2.09, 23.47], [3.86, 7.82, 23.4], [3.88, 3.98, 23.5], [5.75, 5.82, 23.8], [5.47, 6.37, 46.94], [2.46, 5.5, 46.92], [7.39, 3.48, 46.21], [3.49, 3.52, 46.21], [5.45, 4.62, 45.7], [0.72, 5.49, 45.7], [6.55, 7.5, 44.15], [3.55, 6.63, 44.15], [5.51, 1.57, 43.5], [5.49, 5.55, 43.5], [4.44, 3.56, 42.85], [7.43, 4.45, 42.85], [5.5, 6.42, 41.32], [2.51, 5.54, 41.31], [7.43, 3.56, 40.67], [3.57, 3.56, 40.67], [5.5, 4.66, 40.03], [0.76, 5.54, 40.03], [6.56, 7.52, 38.48], [3.57, 6.64, 38.48], [5.5, 1.58, 37.84], [5.5, 5.54, 37.84], [4.44, 3.56, 37.21], [7.43, 4.44, 37.2], [5.5, 6.42, 35.66], [2.51, 5.54, 35.65], [7.43, 3.56, 35.02], [3.57, 3.56, 35.02], [5.5, 4.66, 34.37], [0.76, 5.54, 34.38], [6.56, 7.52, 32.83], [3.57, 6.64, 32.83], [5.5, 1.58, 32.19], [5.5, 5.54, 32.19], [4.44, 3.56, 31.55], [7.43, 4.44, 31.54], [5.5, 6.42, 30.01], [2.51, 5.54, 30.01], [7.43, 3.56, 29.38], [3.56, 3.56, 29.37], [5.49, 4.67, 28.71], [0.77, 5.54, 28.71], [6.53, 7.48, 27.18], [3.54, 6.62, 27.14], [5.44, 1.54, 26.64], [5.47, 5.47, 26.57], [4.42, 3.51, 26.04], [7.41, 4.38, 26.04], [1.6, 2.41, 46.94], [6.32, 1.54, 46.92], [3.52, 7.43, 46.21], [7.35, 7.48, 46.21], [1.59, 0.66, 45.7], [4.59, 1.53, 45.7], [2.69, 3.54, 44.15], [7.42, 2.67, 44.15], [1.65, 5.53, 43.5], [1.63, 1.59, 43.5], [0.58, 7.51, 42.85], [3.57, 0.49, 42.85], [1.64, 2.46, 41.32], [6.37, 1.58, 41.31], [3.57, 7.52, 40.67], [7.44, 7.52, 40.67], [1.64, 0.7, 40.03], [4.63, 1.58, 40.03], [2.7, 3.56, 38.48], [7.43, 2.68, 38.48], [1.64, 5.54, 37.84], [1.64, 1.58, 37.84], [0.57, 7.52, 37.21], [3.57, 0.48, 37.2], [1.64, 2.46, 35.66], [6.37, 1.58, 35.65], [3.57, 7.52, 35.02], [7.44, 7.52, 35.02], [1.64, 0.7, 34.37], [4.63, 1.58, 34.38], [2.7, 3.56, 32.83], [7.43, 2.68, 32.83], [1.64, 5.54, 32.19], [1.64, 1.58, 32.19], [0.57, 7.52, 31.55], [3.57, 0.48, 31.54], [1.63, 2.46, 30.02], [6.37, 1.58, 30.02], [3.56, 7.52, 29.36], [7.43, 7.51, 29.37], [1.63, 0.7, 28.71], [4.63, 1.57, 28.72], [2.65, 3.54, 27.18], [7.41, 2.62, 27.22], [1.57, 5.52, 26.57], [1.6, 1.52, 26.63], [0.53, 7.52, 25.98], [3.55, 0.47, 25.97]], "largest_force_eV_per_A": 0.067}, "run_times": ["structure search with the learned potential PET-MAD and D3 (152 atoms): 240 s on 16 vCPUs (AMD EPYC).", "r²SCAN+rVV10 potentials and edges of a bulk crystal in our DFT code (4 atoms): 4 s on 16 vCPUs (AMD EPYC).", "HSE06 band edges of a bulk crystal in our DFT code (4 atoms): 17 s on 16 vCPUs (AMD EPYC).", "r²SCAN+rVV10 potentials and edges of a bulk crystal in our DFT code (12 atoms): 5 s on 16 vCPUs (AMD EPYC).", "HSE06 band edges of a bulk crystal in our DFT code (12 atoms): 9 s on 16 vCPUs (AMD EPYC).", "r²SCAN+rVV10 relaxation of a slab in our DFT code, 2 runs (56 to 152 atoms): 72 to 993 s each on 16 vCPUs (AMD EPYC).", "r²SCAN+rVV10 single point of a slab in our DFT code, 2 runs (56 to 152 atoms): 109 to 1,512 s each on 16 vCPUs (AMD EPYC).", "r²SCAN+rVV10 relaxation of a slab in our DFT code (96 atoms): 90 s on 16 vCPUs (AMD EPYC).", "r²SCAN+rVV10 single point of a slab in our DFT code (96 atoms): 136 s on 16 vCPUs (AMD EPYC)."]}